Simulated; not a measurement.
{"material": "P-6m2 TaN(10-11) on P4/nmm CaHCl(001)", "family": "metals on semiconductors and insulators", "design": {"substrate": "CaHCl", "film": "TaN P-6m2", "fit": 1}, "method": "One abrupt interface between two stoichiometric slabs in vacuum, at 0 K, with the film strained to the substrate. Indices are on the axes of each space group's standard setting. Each crystal was relaxed beforehand in r²SCAN+rVV10 in VASP. The learned potential PET-MAD ranked its faces and endings, and with D3 chose the arrangement, and but for magnetic metals and some other magnets set the film's thinning and inner displacements and each slab's far face, which DFT holds as they are. r²SCAN+rVV10 in our DFT code (PAW, 480 eV, dipole correction) relaxed up to 6 Å on each side of the interface, and the same atoms of each slab alone, for up to three pairs of endings. The values are those of the pair with the highest work of separation less the cost of its two cuts, which is the potential's less what the bare slabs gain in DFT. Band edges are those of the unstrained bulk crystals in HSE06, plus any spin–orbit shift from r²SCAN in VASP, lined up by the atoms' potentials in each slab's middle, and followed to the interface along any field there.", "check_against_measurements": {"summary": "The barriers were compared with published measurements on 249 pairs, whatever face was measured and with a pair's two barriers related by its measured gap, and were 0.45 eV off for electrons and 0.53 for holes (root mean square), with the largest misses on wide gaps. Their differences between two substrates under one metal beat predicting none, though for electrons only narrowly without the gaps of over 5 eV, but those between two metals on one substrate didn't: they were 0.44 eV off against 0.38, though 70% of those measured at 0.2 eV or more had the right sign. The works were compared with those of 62 pairs, mostly from liquid drops on ceramics or glass and then raised by 28% (the median by which the solid metals' calculated surface energies exceed their liquids' measured surface tensions), and were 0.76 J/m² too high on average, most of all on nitrides, SiC and diamond, and their differences were worse than predicting none (1.04 against 0.54 J/m²). The dipole is unchecked. Where two metals' barriers were calculated to differ by 0.65 eV or more, the measured difference was typically a third of that, so a ranking of metals is the calculation's, and may not hold in real contacts. The 25 electron barriers that were calculated at 0.6 eV or less, with 1.5 eV or more for holes, were 0.5 eV too low on average. About a fifth of the library was added after this comparison: most of its magnets, ordered alloys and semimetals, every crystal of over 24 atoms, and those with Pr, Nd or a noble gas. Eleven electron barriers with those metals, seven of them Cr's, were then 0.77 eV off, or 0.43 without Cr on BN, which was 2.2 eV too low. Three more were stopped unfinished.", "properties": {"electron barrier": {"bar": "missed, with an error in a change of substrate of 0.63 eV, against a bar of 0.40 and 1.31 for predicting no change", "least_change_taken_as_resolved": "0.65 eV"}, "hole barrier": {"bar": "missed, with an error in a change of substrate of 0.80 eV, against a bar of 0.40 and 1.71 for predicting no change", "least_change_taken_as_resolved": "0.8 eV"}}, "failed": {"a barrier's change between two metals on one substrate": "an error of 0.44 eV, against a bar of 0.40 and 0.38 for predicting no change", "work of separation": "an error in a change of 1.04 J/m², against a bar of 0.45 and 0.54 for predicting no change"}}, "known_limit": "Against measurements of liquid metals on crystals with a gap, this method's works of separation did worse than predicting no change. They are those of ideal, clean faces, and can be many times the measured ones, above all on diamond, SiC and nitrides.", "warnings": ["Nothing tests how far the two crystals would react in time, or whether this interface could be grown. Other faces, endings or oxygen contents can give very different values."], "substrate": {"formula": "CaHCl", "space_group": "P4/nmm", "lattice_lengths_A": [3.808, 3.808, 6.808], "face": "(001)", "cells_in_the_ending": 1, "outer_planes_before_relaxing": "Cl, Ca at 1.1 Å, H₂ at 2.4 Å", "on_the_relaxed_bare_face": "each element's outermost atom lies at a depth of 0.0 Å for Cl, 1.1 Å for Ca and 2.5 Å for H", "hse06_gap_eV": 4.92, "r2scan_rvv10_gap_without_spin_orbit_coupling_eV": 4.17, "spin_orbit_coupling_included": false, "bare_ionisation_energy_eV": 7.13, "bare_electron_affinity_eV": 2.21}, "film": {"formula": "TaN", "space_group": "P-6m2", "lattice_lengths_A": [2.931, 2.931, 2.881], "face": "(10-11)", "cells_in_the_ending": 1, "outer_planes_before_relaxing": "Ta, N at 0.3 Å, Ta at 1.9 Å, N at 2.2 Å", "on_the_relaxed_bare_face": "each element's outermost atom lies at a depth of 0.0 Å for Ta and 0.3 Å for N", "note": "The lattice lengths are the unstrained crystal's, and the bare levels the strained film's.", "bare_work_function_eV": 3.98}, "fit": "5 cells of TaN(10-11) on 4 of CaHCl(001), with [10-1-2] along [100], in 58.0 Å² and 142 atoms; the film is strained by +4.0% and −0.8% in the plane and −0.4% along its normal", "values": {"electron_barrier_eV": 0.6, "hole_barrier_eV": 4.33, "work_of_separation_J_per_m2": 0.97, "shortest_distance_across_A": 2.57, "interface_dipole_eV": 1.18}, "standard_errors": {}, "definitions": {"electron_barrier_eV": "The substrate's conduction edge less the Fermi level.", "hole_barrier_eV": "The Fermi level less the substrate's valence edge.", "work_of_separation_J_per_m2": "The energy to part the interface into two relaxed slabs, with the film still strained.", "shortest_distance_across_A": "The shortest distance between an atom of the substrate and one of the film.", "interface_dipole_eV": "How far joining raises the film's levels against the substrate's, from where a common vacuum level puts them."}, "search": ["the learned potential PET-MAD, with D3's dispersion, relaxed 32 placings, and has a work of separation of 0.73 J/m² for this one", "CaHCl ends, before relaxing and in one cell of its face, in Cl, Ca at 1.1 Å, H₂ at 2.4 Å", "TaN ends, before relaxing and in one cell of its face, in Ta, N at 0.3 Å, Ta at 1.9 Å, N at 2.2 Å"], "other_endings": [], "bonding": "shortest distance across 2.57 Å (Ta–Cl, the film's atom first); contacts within 1.17 times their covalent radii and 0.7 Å of both atoms' shortest: Ta–Cl 10.3 per nm² at 2.57–2.72 Å", "structure": {"cell_A": [[-7.615, 0.0, 0.0], [-3.808, -7.615, 0.0], [0.0, 0.0, 46.08]], "symbols": "Cl Ca H H Ca Cl Cl Ca H H Ca Cl Cl Ca H H Ca Cl Cl Ca H H Ca Cl Cl Ca H H Ca Cl Cl Ca H H Ca Cl Cl Ca H H Ca Cl Cl Ca H H Ca Cl Cl Ca H H Ca Cl Cl Ca H H Ca Cl Cl Ca H H Ca Cl Cl Ca H H Ca Cl N Ta N Ta N Ta N Ta N Ta N Ta N Ta N Ta N Ta N Ta N Ta N Ta N Ta N Ta N Ta N Ta N Ta N Ta N Ta N Ta N Ta N Ta N Ta N Ta N Ta N Ta N Ta N Ta N Ta N Ta N Ta N Ta N Ta N Ta N Ta", "substrate_atoms": 72, "positions_from_the_learned_potential_A": [[-5.71, -3.8, 6.95], [-7.61, -1.9, 8.1], [-7.62, -3.81, 9.41], [-5.71, -1.9, 9.41], [-5.71, -3.8, 10.72], [-7.62, -1.9, 11.78], [-5.71, -3.81, 13.82], [-7.62, -1.9, 14.88], [-7.62, -3.81, 16.21], [-5.71, -1.9, 16.21], [-5.71, -3.81, 17.53], [-7.62, -1.9, 18.59], [-5.71, -3.81, 20.63], [-7.63, -1.87, 21.61], [-7.65, -3.81, 22.94], [-5.74, -1.83, 22.95], [-5.69, -3.81, 23.93], [-7.43, -2.16, 25.48], [-1.9, -3.8, 6.95], [-3.81, -1.9, 8.1], [-3.81, -3.81, 9.41], [-1.91, -1.9, 9.41], [-1.91, -3.8, 10.72], [-3.81, -1.9, 11.78], [-1.9, -3.81, 13.82], [-3.81, -1.9, 14.88], [-3.81, -3.81, 16.21], [-1.9, -1.9, 16.21], [-1.9, -3.81, 17.53], [-3.81, -1.9, 18.59], [-1.9, -3.81, 20.63], [-3.8, -1.85, 21.62], [-3.77, -3.81, 22.8], [-1.87, -1.86, 23.04], [-1.92, -3.81, 24.14], [-3.88, -2.13, 25.11], [-5.71, -7.61, 6.95], [-7.61, -5.71, 8.1], [-7.62, -7.61, 9.41], [-5.71, -5.71, 9.41], [-5.71, -7.61, 10.72], [-7.62, -5.71, 11.78], [-1.9, 0.0, 13.82], [-7.62, -5.71, 14.88], [-3.81, 0.0, 16.21], [-5.71, -5.71, 16.21], [-1.9, 0.0, 17.53], [-7.62, -5.71, 18.59], [-1.9, 0.0, 20.63], [-7.63, -5.75, 21.61], [-7.63, -7.57, 23.14], [-5.74, -5.79, 22.94], [-1.93, -0.02, 24.49], [-7.44, -5.47, 25.47], [-9.52, -7.61, 6.95], [-3.81, -5.71, 8.1], [-3.81, -7.61, 9.41], [-9.52, -5.71, 9.41], [-9.52, -7.61, 10.72], [-3.81, -5.71, 11.78], [-5.71, 0.0, 13.82], [-3.81, -5.71, 14.88], [0.0, 0.0, 16.21], [-9.52, -5.71, 16.21], [-5.71, 0.0, 17.53], [-3.81, -5.71, 18.59], [-5.71, 0.0, 20.63], [-3.8, -5.76, 21.62], [-7.63, -0.05, 23.14], [-9.49, -5.76, 23.03], [-9.55, -7.6, 24.5], [-3.88, -5.49, 25.11], [-6.77, -5.33, 39.13], [-5.32, -6.86, 38.87], [-4.72, -5.33, 37.31], [-6.9, -5.33, 37.0], [-6.37, -6.86, 35.4], [-4.76, -5.33, 35.11], [-4.23, -6.86, 33.54], [-6.42, -6.86, 33.22], [-5.91, -5.33, 31.66], [-4.28, -6.85, 31.34], [-7.57, -6.87, 29.78], [-5.94, -5.32, 29.4], [-5.45, -6.85, 27.9], [-7.61, -0.75, 27.62], [-2.96, -3.81, 39.13], [-9.12, -5.33, 38.87], [-8.53, -3.81, 37.31], [-3.09, -3.81, 37.0], [-10.18, -5.33, 35.4], [-8.57, -3.81, 35.11], [-8.04, -5.33, 33.54], [-10.23, -5.33, 33.22], [-2.09, -3.81, 31.66], [-8.08, -5.34, 31.33], [-3.77, -5.33, 29.78], [-2.14, -3.81, 29.43], [-9.28, -5.35, 27.91], [-7.61, -6.87, 27.62], [-6.77, -2.29, 39.13], [-5.32, -3.81, 38.87], [-4.72, -2.29, 37.31], [-6.9, -2.29, 37.0], [-6.37, -3.81, 35.4], [-4.76, -2.29, 35.11], [-4.23, -3.81, 33.54], [-6.42, -3.81, 33.22], [-5.91, -2.29, 31.65], [-4.28, -3.81, 31.34], [-7.57, -3.81, 29.76], [-5.94, -2.3, 29.4], [-5.45, -3.81, 27.86], [-3.75, -5.36, 27.6], [-2.96, -0.76, 39.13], [-1.51, -2.29, 38.87], [-0.91, -0.77, 37.31], [-3.09, -0.76, 37.0], [-2.56, -2.29, 35.4], [-0.95, -0.76, 35.11], [-8.04, -2.29, 33.54], [-2.61, -2.29, 33.22], [-2.1, -0.76, 31.66], [-8.08, -2.28, 31.33], [-3.77, -2.29, 29.78], [-2.14, -0.76, 29.42], [-1.66, -2.28, 27.91], [-7.62, -3.82, 27.59], [-10.58, -6.86, 39.13], [-5.32, -0.77, 38.87], [-8.53, -6.86, 37.31], [-10.71, -6.86, 37.0], [-6.37, -0.76, 35.4], [-8.57, -6.86, 35.11], [-4.23, -0.76, 33.54], [-6.42, -0.76, 33.22], [-9.71, -6.86, 31.66], [-4.28, -0.77, 31.34], [-7.57, -0.75, 29.78], [-9.75, -6.87, 29.42], [-5.45, -0.78, 27.9], [-3.75, -2.27, 27.6]], "relaxed_positions_A": [[-5.71, -3.8, 6.95], [-7.61, -1.9, 8.1], [-7.62, -3.81, 9.41], [-5.71, -1.9, 9.41], [-5.71, -3.8, 10.72], [-7.62, -1.9, 11.78], [-5.71, -3.81, 13.82], [-7.62, -1.9, 14.88], [-7.62, -3.81, 16.21], [-5.71, -1.9, 16.21], [-5.71, -3.81, 17.53], [-7.62, -1.9, 18.59], [-5.71, -3.81, 20.63], [-7.66, -1.89, 21.67], [-7.7, -3.81, 22.99], [-5.79, -1.85, 22.94], [-5.74, -3.81, 24.02], [-7.42, -2.09, 25.55], [-1.9, -3.8, 6.95], [-3.81, -1.9, 8.1], [-3.81, -3.81, 9.41], [-1.91, -1.9, 9.41], [-1.91, -3.8, 10.72], [-3.81, -1.9, 11.78], [-1.9, -3.81, 13.82], [-3.81, -1.9, 14.88], [-3.81, -3.81, 16.21], [-1.9, -1.9, 16.21], [-1.9, -3.81, 17.53], [-3.81, -1.9, 18.59], [-1.9, -3.81, 20.63], [-3.82, -1.88, 21.7], [-3.79, -3.81, 22.86], [-1.9, -1.89, 23.06], [-1.99, -3.81, 24.34], [-4.0, -2.08, 25.14], [-5.71, -7.61, 6.95], [-7.61, -5.71, 8.1], [-7.62, -7.61, 9.41], [-5.71, -5.71, 9.41], [-5.71, -7.61, 10.72], [-7.62, -5.71, 11.78], [-1.9, 0.0, 13.82], [-7.62, -5.71, 14.88], [-3.81, 0.0, 16.21], [-5.71, -5.71, 16.21], [-1.9, 0.0, 17.53], [-7.62, -5.71, 18.59], [-1.9, 0.0, 20.63], [-7.66, -5.73, 21.67], [-7.65, -7.57, 23.08], [-5.79, -5.77, 22.94], [-1.98, -0.04, 24.42], [-7.42, -5.52, 25.55], [-9.52, -7.61, 6.95], [-3.81, -5.71, 8.1], [-3.81, -7.61, 9.41], [-9.52, -5.71, 9.41], [-9.52, -7.61, 10.72], [-3.81, -5.71, 11.78], [-5.71, 0.0, 13.82], [-3.81, -5.71, 14.88], [0.0, 0.0, 16.21], [-9.52, -5.71, 16.21], [-5.71, 0.0, 17.53], [-3.81, -5.71, 18.59], [-5.71, 0.0, 20.63], [-3.82, -5.74, 21.7], [-7.65, -0.04, 23.08], [-9.52, -5.72, 23.06], [-9.59, -7.58, 24.42], [-4.0, -5.54, 25.14], [-6.63, -5.33, 39.23], [-5.17, -6.86, 38.97], [-4.57, -5.33, 37.42], [-6.75, -5.33, 37.11], [-6.23, -6.86, 35.51], [-4.61, -5.33, 35.21], [-4.09, -6.86, 33.64], [-6.27, -6.86, 33.32], [-5.75, -5.33, 31.74], [-4.12, -6.84, 31.44], [-7.4, -6.87, 29.87], [-5.78, -5.31, 29.49], [-5.28, -6.84, 28.05], [-7.43, -0.68, 27.72], [-2.82, -3.81, 39.23], [-8.98, -5.33, 38.97], [-8.38, -3.81, 37.42], [-2.95, -3.81, 37.11], [-10.03, -5.33, 35.51], [-8.42, -3.81, 35.21], [-7.9, -5.33, 33.64], [-10.08, -5.33, 33.32], [-1.93, -3.81, 31.75], [-7.92, -5.34, 31.44], [-3.61, -5.32, 29.85], [-1.97, -3.81, 29.55], [-9.08, -5.36, 28.08], [-7.44, -6.94, 27.72], [-6.63, -2.29, 39.23], [-5.17, -3.81, 38.97], [-4.57, -2.29, 37.42], [-6.75, -2.29, 37.11], [-6.23, -3.81, 35.51], [-4.61, -2.29, 35.21], [-4.09, -3.81, 33.64], [-6.27, -3.81, 33.32], [-5.75, -2.29, 31.74], [-4.13, -3.81, 31.43], [-7.41, -3.81, 29.83], [-5.78, -2.31, 29.49], [-5.32, -3.81, 27.95], [-3.54, -5.36, 27.66], [-2.82, -0.76, 39.23], [-1.36, -2.29, 38.97], [-0.76, -0.77, 37.42], [-2.95, -0.76, 37.11], [-2.42, -2.29, 35.51], [-0.8, -0.76, 35.21], [-7.9, -2.29, 33.64], [-2.47, -2.29, 33.32], [-1.94, -0.76, 31.76], [-7.92, -2.28, 31.44], [-3.61, -2.3, 29.85], [-1.96, -0.75, 29.56], [-1.47, -2.26, 28.08], [-7.56, -3.81, 27.65], [-10.43, -6.86, 39.23], [-5.17, -0.77, 38.97], [-8.38, -6.86, 37.42], [-10.56, -6.86, 37.11], [-6.23, -0.76, 35.51], [-8.42, -6.86, 35.21], [-4.09, -0.76, 33.64], [-6.27, -0.76, 33.32], [-9.55, -6.86, 31.76], [-4.12, -0.78, 31.44], [-7.4, -0.75, 29.87], [-9.58, -6.87, 29.56], [-5.28, -0.78, 28.05], [-3.55, -2.26, 27.66]], "largest_force_eV_per_A": 0.061}, "run_times": ["structure search with the learned potential PET-MAD and D3 (142 atoms): 166 s on 16 vCPUs (AMD EPYC).", "r²SCAN+rVV10 potentials and edges of a bulk crystal in our DFT code (6 atoms): 4 s on 16 vCPUs (AMD EPYC).", "HSE06 band edges of a bulk crystal in our DFT code (6 atoms): 6 s on 16 vCPUs (AMD EPYC).", "r²SCAN+rVV10 relaxation of a slab in our DFT code, 3 runs (70 to 142 atoms): 31 to 735 s each on 16 vCPUs (Intel Xeon).", "r²SCAN+rVV10 single point of a slab in our DFT code, 3 runs (70 to 142 atoms): 71 to 610 s each on 16 vCPUs (Intel Xeon)."]}